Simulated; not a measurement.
{"formula": "Au2(Se6)(AsF6)2", "space_group": "P-1", "property": "band gap", "method": {"name": "HSE06, without phonons or spin–orbit coupling, but for the values that name the coupling", "program": "dft", "known_error": "In our tests on 150 semiconductors to which it gave 1 to 4 eV, HSE06 missed the measured gap by 0.3 eV on average, and was up to about 1 eV too narrow in ionic ones."}, "notes": ["HSE06's band edges were sought on its k-mesh, at points where the ground state's bands lie at or near their edges, and where its own levels pointed to a narrower gap. So a place that symmetry doesn't fix is usually taken from those bands, and is only rough.", "The change that spin–orbit coupling makes to the gap is from HSE06 made self-consistent with it.", "In our tests on 16 gaps under 4 eV, HSE06 with the coupling was 0.2 eV narrower than measured on average, and it can be 1 eV narrower in an ionic crystal.", "Coordinates of k are in the reciprocal axes of the conventional cell."], "structure": {"cell": {"a": 5.499, "b": 8.812, "c": 9.092, "alpha": 58.27, "beta": 82.09, "gamma": 85.14}, "sites": [["Au", "1a", 0, 0, 0], ["Au", "1e", 0.5, 0.5, 0], ["As", "2i", 0.0201, 0.7002, 0.6093], ["Se", "2i", 0.341, 0.0258, 0.7795], ["Se", "2i", 0.3846, 0.2221, 0.0364], ["Se", "2i", 0.4569, 0.7402, 0.2351], ["F", "2i", 0.0501, 0.5155, 0.2163], ["F", "2i", 0.0924, 0.3474, 0.5314], ["F", "2i", 0.1015, 0.9087, 0.4309], ["F", "2i", 0.1228, 0.7496, 0.7527], ["F", "2i", 0.2718, 0.2235, 0.3564], ["F", "2i", 0.314, 0.6248, 0.5778]], "relaxed_in": "r²SCAN+rVV10", "starting_structure": "a guess, made by putting other elements into another crystal's structure, and relaxing or resizing it with learned potentials"}, "values": {"band_gap_eV": 2.14, "gap_type": "indirect", "valence_top_at": "zone-boundary point k = (0, 0, 0.5)", "conduction_bottom_at": "zone-boundary point k = (0.5, 0.5, 0.5)", "least_direct_gap_eV": 2.28, "least_direct_gap_at": "near k = (0.16, 0.28, 0.65)", "band_gap_with_spin_orbit_eV": 2.09, "least_direct_gap_with_spin_orbit_eV": 2.23}, "ground_state": {"method": "r²SCAN+rVV10", "program": "dft", "energy_above_hull_meV_per_atom": 0, "band_gap_eV": 1.41, "band_gap_with_spin_orbit_eV": 1.35, "magnetic_order": "none"}, "run_times": {"this_property": ["HSE06 single point with band energies (22 atoms, 45 k-points, bands at 8 k-points): 37 s on 32 vCPUs (AMD EPYC).", "HSE06 single point with band energies (22 atoms, 12 k-points, bands at 3 k-points): 22 s on 16 vCPUs (AMD EPYC).", "HSE06+SOC single point with band energies (22 atoms, 12 k-points, bands at 3 k-points): 99 s on 32 vCPUs (AMD EPYC).", "Together these used 78 vCPU-minutes."]}}